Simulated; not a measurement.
{"formula": "InGeF7", "space_group": "P2_1", "property": "dielectric response", "method": {"name": "r²SCAN perturbation theory, at 0 K", "program": "dft", "known_error": "In our tests against measurements, in r²SCAN, electronic permittivities of main-group and closed-shell compounds were typically 4% too high (65 crystals), and static ones under 20 were 4% off (85, mostly measured at room temperature)."}, "notes": ["The indices and the reflectance, at normal incidence, hold well below the gap and above the vibrations, and the polarisability is by Clausius and Mossotti's relation. A single permittivity is a mean over directions, and the single index and the reflectance follow from the mean electronic permittivity. The principal indices are listed lowest first, and the birefringence is their spread.", "Tensors have x along a and y in the plane of a and b, and a Born tensor is that of the atom at its site's listed position, with a row for each direction of the field. An element's sites are numbered in the structure's order.", "The listed frequencies are harmonic, at Γ and transverse, with each degenerate set given once. Stability away from Γ wasn't calculated.", "The static permittivity is for a cell that keeps its shape, so it leaves out any part from a piezoelectric strain.", "The remaining notes are on the crystal's structure and ground state.", "The gap of a halide in r²SCAN is typically 25 to 35% too narrow, by our tests."], "structure": {"cell": {"a": 5.518, "b": 5.256, "c": 7.898, "beta": 106.35}, "sites": [["In", "2a", 0.1353, 0, 0.2013], ["Ge", "2a", 0.3346, 0.0118, 0.7276], ["F", "2a", 0.0542, 0.209, 0.6897], ["F", "2a", 0.0547, 0.7069, 0.0152], ["F", "2a", 0.144, 0.727, 0.7075], ["F", "2a", 0.2837, 0.0098, 0.4925], ["F", "2a", 0.3962, 0.0305, 0.9561], ["F", "2a", 0.3806, 0.3248, 0.2533], ["F", "2a", 0.484, 0.8016, 0.273]], "relaxed_in": "r²SCAN", "starting_structure": "a guess, made by putting other elements into another crystal's structure, and relaxing or resizing it with learned potentials"}, "values": {"static_permittivity": 7.68, "electronic_permittivity": 2.31, "ionic_permittivity": 5.37, "refractive_index": 1.52, "principal_refractive_indices": [1.513, 1.519, 1.523], "birefringence": 0.011, "reflectance_below_the_gap": 0.042, "electronic_polarisability_Å3_per_formula_unit": 7.95, "static_permittivity_tensor": [[8.69, 0, -1.83], [0, 6.88, 0], [-1.83, 0, 7.46]], "electronic_permittivity_tensor": [[2.29, 0, 0], [0, 2.32, 0], [0, 0, 2.31]], "born_charges_e": [{"site": "In", "mean": 3.59, "tensor": [[3.47, 0.16, -0.08], [-0.21, 3.65, -0.05], [-0.02, 0.08, 3.64]]}, {"site": "Ge", "mean": 3.88, "tensor": [[4.01, 0.23, 0.05], [-0.23, 3.95, -0.05], [-0.05, 0.03, 3.69]]}, {"site": "F1", "mean": -1.07, "tensor": [[-1.32, 0.58, 0.05], [0.59, -1.18, -0.04], [0.09, -0.08, -0.72]]}, {"site": "F2", "mean": -1.08, "tensor": [[-0.75, -0.12, -0.11], [-0.11, -1.21, -0.52], [-0.08, -0.47, -1.27]]}, {"site": "F3", "mean": -1.07, "tensor": [[-1.21, -0.59, 0.08], [-0.56, -1.3, 0.04], [0.11, 0.08, -0.7]]}, {"site": "F4", "mean": -1.12, "tensor": [[-0.68, -0.03, 0.03], [0.03, -0.66, -0.04], [0.07, -0.01, -2.03]]}, {"site": "F5", "mean": -0.91, "tensor": [[-0.82, -0.02, 0.2], [0.02, -0.69, 0], [0.15, -0.03, -1.22]]}, {"site": "F6", "mean": -1.11, "tensor": [[-1.41, -0.62, -0.12], [-0.64, -1.24, -0.11], [-0.14, -0.13, -0.69]]}, {"site": "F7", "mean": -1.1, "tensor": [[-1.29, 0.65, -0.11], [0.58, -1.31, 0.07], [-0.12, 0.12, -0.7]]}], "infrared_active_frequencies_cm-1": [59, 90, 90, 105, 113, 121, 125, 130, 155, 162, 171, 174, 176, 182, 187, 195, 205, 212, 226, 232, 237, 244, 254, 260, 265, 302, 312, 321, 324, 329, 335, 336, 345, 353, 359, 364, 376, 449, 452, 453, 467, 528, 567, 577, 579, 582, 617, 642, 671, 673, 684], "permittivity_that_each_adds": [0.0, 0.61, 0.0, 0.07, 0.33, 0.03, 0.05, 1.06, 0.0, 0.0, 0.85, 0.01, 0.24, 0.26, 0.04, 0.29, 0.0, 0.07, 0.01, 0.06, 0.11, 0.04, 0.04, 0.0, 0.09, 0.02, 0.07, 0.01, 0.04, 0.05, 0.03, 0.09, 0.07, 0.03, 0.01, 0.04, 0.0, 0.0, 0.0, 0.0, 0.0, 0.06, 0.0, 0.03, 0.2, 0.2, 0.01, 0.07, 0.05, 0.0, 0.0], "other_optical_frequencies_cm-1": [], "highest_polar_longitudinal_frequency_cm-1": 724}, "ground_state": {"method": "r²SCAN", "program": "dft", "energy_above_hull_meV_per_atom": 0, "magnetic_order": "none"}, "notes_on_the_results": {"notes": ["Of the 5.37 that the ions add to the mean permittivity, 1.06 comes from the vibration at 130 cm⁻¹ (kinetic energy 67% F and 30% In), 0.85 from that at 171 cm⁻¹ (56% F and 41% In) and 0.61 from that at 90 cm⁻¹ (72% F, 17% In and 11% Ge). The polar vibrations' mean frequency, weighted by what each adds and taken over inverse squares, is 148 cm⁻¹.", "The lowest optical vibration's kinetic energy is 44% In, 38% F and 17% Ge, and the highest one's 97% F."]}, "run_times": {"this_property": ["r²SCAN DFPT Γ-point phonons, permittivity and Born charges with their ground state (18 atoms, 48 k-points, further k-points of its own for the field's response): 77 s on 16 vCPUs (AMD EPYC)."]}}